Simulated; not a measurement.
{"series": "Wet etching by H₂O₂ with F⁻, as an oxidant, with 3 further water molecules: Ge–H, with H or SiH₃ on the centre", "what_changes": "the number of SiH₃ groups on the centre", "about": "These values are gathered from the members' own records, and the series may have further members that aren't given here. A pair of members is compared in the methods that have both. The methods disagree on it if two put it in opposite orders, each by more than any stated margin, and it's otherwise too close to tell if one is within that margin. Signs are counted likewise. A percentage is null where the mean size is within the margin. Agreement between methods doesn't show that they're right.", "quantities": [{"quantity": "the free-energy barrier at 25 °C, in kJ/mol, as the largest rise from the separate reactants, their complex or an intermediate", "methods_and_checks": ["Each cluster is a free molecule, whose name gives the bond that breaks after a dash, or as atoms 1 and 2 of its SMILES, and one step's rate isn't a film's etch rate. The functionals' values are def2-TZVPD single points by PySCF 2.15.1, in SMD water unless another continuum is named, on B3LYP-D4's structures, which a learned potential proposed, and with B3LYP-D4's vibrations. Any CCSD(T) is Psi4 1.11's DLPNO, with MP2's correction to the basis limit and ωB97M-V's solvation. The separate reactants are the cluster alone, and the etchant with its waters, each at 1 mol/L but for water, which is pure. Every method's barrier is along the path whose top is the lowest found by ωB97M-V, though it may start from a minimum beside that path, and every method's highest free energy is on that same path, which needn't be the lowest by the other methods. These calculations missed their check against measurements. ωB97M-V's barriers are 13 kJ/mol (17%) off on average for molecules in water, and order 49 of 53 clearly different pairs rightly, but its differences are about as far off as the measured ones are large. Against films' etch rates it's 27 kJ/mol (30%) off for Si, Ge and their compounds, and 44 (54%) too low for metals' oxides. It orders only 24 of 35 clear pairs of films rightly, and wrongly makes nitride faster than silica in dilute HF, and Ge slower than Si in H₂O₂.", "In our oxidations by peroxides, ωB97M-V is on average 14 kJ/mol (about 12% of the barrier) above CCSD(T) at 100 highest saddles whose O–O is over 1.7 Å, by up to 49, but on average level with it at 292 shorter ones. So a barrier with a long O–O is probably too high, and its choice between two mechanisms with unlike O–O lengths is unreliable.", "The products' complex is the lowest oxidised form that was found, which may lie further steps beyond the last saddle.", "The etchant's parts start together, and the cost of bringing them together from a dilute bath is left out."], "members": [{"member": "GeH₃–H", "note": "Oxidation in one step. Its zero leaves out the coming together of F⁻ and H₂O₂ from a dilute bath, whose free energy is −6 kJ/mol by ωB97M-V at 1 mol/L, from three waters round each. Its record lists a doubt.", "ωB97M-V": 182.2, "LC-ωPBE-D3(BJ)": 206.0, "ωB97M-V in C-PCM": 186.8}, {"member": "GeH₂(SiH₃)–H", "note": "Oxidation in one step. Its zero leaves out the coming together of F⁻ and H₂O₂ from a dilute bath, whose free energy is −6 kJ/mol by ωB97M-V at 1 mol/L, from three waters round each. Its record lists a doubt.", "ωB97M-V": 181.8, "PBE0-D3(BJ)": 147.2, "r²SCAN-D4": 105.8, "LC-ωPBE-D3(BJ)": 209.4, "ωB97M-V in C-PCM": 182.0}, {"member": "GeH(SiH₃)₂–H", "note": "Oxidation in one step. Its zero leaves out the coming together of F⁻ and H₂O₂ from a dilute bath, whose free energy is −6 kJ/mol by ωB97M-V at 1 mol/L, from three waters round each. Its record lists a doubt.", "ωB97M-V": 179.1, "PBE0-D3(BJ)": 145.8, "r²SCAN-D4": 104.3, "LC-ωPBE-D3(BJ)": 207.1, "ωB97M-V in C-PCM": 179.4}, {"member": "Ge(SiH₃)₃–H", "note": "Oxidation in one step. Its zero leaves out the coming together of F⁻ and H₂O₂ from a dilute bath, whose free energy is −6 kJ/mol by ωB97M-V at 1 mol/L, from three waters round each. Its record lists a doubt.", "ωB97M-V": 173.4, "PBE0-D3(BJ)": 140.1, "r²SCAN-D4": 98.5, "LC-ωPBE-D3(BJ)": 200.9, "ωB97M-V in C-PCM": 173.6}]}, {"quantity": "the path's highest free energy above the separate reactants at 25 °C, in kJ/mol", "methods_and_checks": ["Each cluster is a free molecule, whose name gives the bond that breaks after a dash, or as atoms 1 and 2 of its SMILES, and one step's rate isn't a film's etch rate. The functionals' values are def2-TZVPD single points by PySCF 2.15.1, in SMD water unless another continuum is named, on B3LYP-D4's structures, which a learned potential proposed, and with B3LYP-D4's vibrations. Any CCSD(T) is Psi4 1.11's DLPNO, with MP2's correction to the basis limit and ωB97M-V's solvation. The separate reactants are the cluster alone, and the etchant with its waters, each at 1 mol/L but for water, which is pure. Every method's barrier is along the path whose top is the lowest found by ωB97M-V, though it may start from a minimum beside that path, and every method's highest free energy is on that same path, which needn't be the lowest by the other methods. These calculations missed their check against measurements. ωB97M-V's barriers are 13 kJ/mol (17%) off on average for molecules in water, and order 49 of 53 clearly different pairs rightly, but its differences are about as far off as the measured ones are large. Against films' etch rates it's 27 kJ/mol (30%) off for Si, Ge and their compounds, and 44 (54%) too low for metals' oxides. It orders only 24 of 35 clear pairs of films rightly, and wrongly makes nitride faster than silica in dilute HF, and Ge slower than Si in H₂O₂.", "In our oxidations by peroxides, ωB97M-V is on average 14 kJ/mol (about 12% of the barrier) above CCSD(T) at 100 highest saddles whose O–O is over 1.7 Å, by up to 49, but on average level with it at 292 shorter ones. So a barrier with a long O–O is probably too high, and its choice between two mechanisms with unlike O–O lengths is unreliable.", "The products' complex is the lowest oxidised form that was found, which may lie further steps beyond the last saddle.", "The etchant's parts start together, and the cost of bringing them together from a dilute bath is left out."], "members": [{"member": "GeH₃–H", "ωB97M-V": 182.2, "LC-ωPBE-D3(BJ)": 206.0, "ωB97M-V in C-PCM": 186.8}, {"member": "GeH₂(SiH₃)–H", "ωB97M-V": 181.8, "PBE0-D3(BJ)": 147.2, "r²SCAN-D4": 105.8, "LC-ωPBE-D3(BJ)": 209.4, "ωB97M-V in C-PCM": 182.0}, {"member": "GeH(SiH₃)₂–H", "ωB97M-V": 179.1, "PBE0-D3(BJ)": 145.8, "r²SCAN-D4": 104.3, "LC-ωPBE-D3(BJ)": 207.1, "ωB97M-V in C-PCM": 179.4}, {"member": "Ge(SiH₃)₃–H", "ωB97M-V": 173.4, "PBE0-D3(BJ)": 140.1, "r²SCAN-D4": 98.5, "LC-ωPBE-D3(BJ)": 200.9, "ωB97M-V in C-PCM": 173.6}]}]}